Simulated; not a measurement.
{"formula": "Sc2Mg3", "space_group": "P4/mmm", "property": "orbital make-up of the electronic states", "method": {"name": "r²SCAN, with Löwdin's projections of the states", "program": "our DFT code", "known_error": "In our tests on 61 crystals, our DFT code and VASP agreed within 0.05 eV on a centre and 1 point on a share nine times in ten, but another choice of orbitals often changes a share by 10 to 60% of itself, and typically moves a centre by 0.1 eV, or by 0.3 for an early metal's d and 0.7 for a metal's p."}, "notes": ["Our DFT code projects the states on free atoms' orbitals, made orthogonal by Löwdin's method, and our own script averages over energy, so counts and shares are approximate.", "A shell's centre is the mean energy of the middle 80% of its filled states, over all its element's atoms, and its marks are the means around their 10% and 90% points. Its count includes its share of the bonds, so a formally empty shell has one too.", "Energies are from the Fermi level, and states are counted down to −17 eV. A shell may have gaps between its marks, so its centre is a mean and needn't be a level. Weight in a distant band can pull a mark far out, and the centre too.", "Densities of states are of both spins, and are converged to about 5%, except beside narrow peaks and in dips. Those at the Fermi level are averaged over about 0.1 eV, so beside a steep edge they take in its tail.", "The rest of the states lies in shells that aren't named, such as most elements' outer s, or in no orbital, as between the atoms. Most metals' empty p shells aren't projected on, so their neighbours' counts and shares take in part of that weight.", "The d shell of Sc is wide enough to take in part of the neighbours' states, so its weight in the filled states and at the Fermi level can be too high."], "caution": "The crystal's structure or ground state is in some doubt; see the notes after the results.", "values": {"filled_shells": {"Sc 3d": {"electrons_per_atom": 2.1, "centre_eV": -0.95, "lower_mark_eV": -2.6, "upper_mark_eV": -0.2}}, "states_at_the_fermi_level_per_eV_per_atom": 0.63, "mean_states_per_eV_per_atom_in_ranges_from_the_fermi_level": {"−1.5 to 0 eV": 0.72, "−0.3 to 0 eV": 0.76, "0 to 0.3 eV": 0.71, "0 to 1.5 eV": 0.85}, "shares_at_the_fermi_level_percent": {"Sc 3d": 69, "the rest": 31}, "states_at_the_fermi_level_per_eV_per_atom_of_its_element": {"Sc 3d": 1.08}}, "structure": {"cell": {"a": 3.564, "c": 18.193}, "sites": [["Sc", "2g", 0, 0, 0.2027], ["Sc", "2g", 0, 0, 0.3991], ["Mg", "1a", 0, 0, 0], ["Mg", "1d", 0.5, 0.5, 0.5], ["Mg", "2h", 0.5, 0.5, 0.0987], ["Mg", "2h", 0.5, 0.5, 0.3009]], "relaxed_in": "r²SCAN", "starting_structure": "a guess, made by putting other elements into another crystal's structure, and relaxing or resizing it with learned potentials"}, "ground_state": {"method": "r²SCAN", "program": "our DFT code", "energy_above_hull_meV_per_atom": 1, "magnetic_order": "antiferromagnetic"}, "notes_on_the_results": {"notes": ["Within 1.5 eV of the Fermi level the density of states, per eV and atom and averaged over about 0.1 eV, is highest (1.22) at the upper end of that range. Within 1.5 eV of the Fermi level it is lowest (0.47) at the lower end of that range.", "The remaining notes are on the crystal's structure and ground state.", "DFT often gives a metal weak moments that the real one lacks, so this one's may not be real."]}, "run_times": {"this_property": ["Our DFT code, r²SCAN single point with density of states (20 atoms, 300 k-points, 972-point k-mesh for the density of states, spin-polarised): 71 s on 16 vCPUs (AMD EPYC)."]}}